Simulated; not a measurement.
{"formula": "Fr4HBr3", "space_group": "Cmmm", "property": "effective masses", "method": {"name": "r²SCAN+rVV10 without spin–orbit coupling or phonons, as the bare bands' conductivity masses, averaged over each edge's carriers at 300 K", "program": "The DFT code and BoltzTraP2 26.3.1"}, "notes": ["A carrier's mass is the harmonic mean over directions.", "The distance to the next band is the least at one k-point, among the states within 0.1 eV of the edge.", "Spin–orbit coupling on its heavy atoms can change the masses markedly.", "Coordinates of k are in the reciprocal axes of the conventional cell.", "The remaining notes are on the crystal's structure and ground state.", "Nearly all the compounds of Fr from which the hull is built are copies of like elements' compounds, so a missing competing phase is likelier than usual.", "The gap in r²SCAN+rVV10 is typically 20 to 30% too narrow, by our tests."], "caution": "Some of these results are doubtful; see the notes after them.", "values": {"electron_mass_mₑ": 0.86, "electron_masses_by_direction_mₑ": {"along c": 0.59, "along a": 1.1, "along b": 1.2}, "electron_density_of_states_mass_mₑ": 0.85, "effective_density_of_conduction_states_at_300_K_per_cm3": 2e+19, "conduction_bottom_at": "Γ", "distance_to_the_next_conduction_band_eV": 0.36, "hole_mass_mₑ": 7.9, "hole_masses_by_direction_mₑ": {"along c": 4.0, "along b": 11, "along a": 26}, "hole_density_of_states_mass_mₑ": 7.5, "effective_density_of_valence_states_at_300_K_per_cm3": 5.1e+20, "valence_top_at": "zone-boundary point k = (0.5, 0.5, 0.5)", "distance_to_the_next_valence_band_eV": 1.78}, "structure": {"cell": {"a": 10.202, "b": 14.379, "c": 5.083}, "sites": [["Fr", "4g", 0.2688, 0, 0], ["Fr", "4j", 0, 0.2631, 0.5], ["H", "2c", 0.5, 0, 0.5], ["Br", "2d", 0, 0, 0.5], ["Br", "4e", 0.25, 0.25, 0]], "relaxed_in": "r²SCAN+rVV10", "starting_structure": "a guess, made by putting other elements into another crystal's structure, with its cell estimated from like compounds, by learned potentials and a fit to DFT's volumes"}, "ground_state": {"method": "r²SCAN+rVV10", "program": "dft", "energy_above_hull_meV_per_atom": 62, "magnetic_order": "none"}, "notes_on_the_results": {"on_the_method": {"known_error": "We have no test on bands as narrow as its holes', whose masses depend strongly on the functional, and whose real carriers often hop as small polarons, while in our tests the electrons' masses of 12 semiconductors were 8% off HSE06's."}}, "run_times": {"this_property": ["r²SCAN+rVV10 single point with band energies (8 atoms, 32 k-points, bands at 33 k-points): 37 s on 4 vCPUs (Intel Xeon).", "r²SCAN+rVV10 single point with band energies, 4 runs (8 atoms, 32 k-points): from 17 s (bands at 173 k-points) to 49 s (bands at 320 k-points) on 16 vCPUs, summing to 2.5 min.", "BoltzTraP2, band interpolation and Boltzmann transport (8 atoms, 3 bands, 341 irreducible k-points): 2 s on 4 vCPUs (Intel Xeon).", "Together these used 42 vCPU-minutes."]}}